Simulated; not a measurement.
{"formula": "Ca5Ga9", "space_group": "Cmcm", "property": "plasma frequency and Fermi velocity", "method": {"name": "r²SCAN", "program": "The DFT code and BoltzTraP2 26.3.1", "known_error": "In our tests on 28 metals, its plasma frequencies missed the measured ones by 13% in the median and were mostly too high, most of all in the magnets Fe and FeSn, at 1.7 and 2.6 times the measured."}, "notes": ["BoltzTraP2 interpolated the bands from 1146 irreducible k-points. The sums over the Fermi surface are at 300 K, without spin–orbit coupling. The plasma frequency is Drude's, unscreened. All electrons are taken to have one mean free path λ, which isn't calculated. Correlations that make electrons heavier are left out."], "structure": {"cell": {"a": 4.472, "b": 10.65, "c": 25.417}, "sites": [["Ca", "4c", 0, 0.1136, 0.25], ["Ca", "8f", 0, 0.1655, 0.668], ["Ca", "8f", 0, 0.3548, 0.5425], ["Ga", "4c", 0, 0.4084, 0.25], ["Ga", "8f", 0, 0.0521, 0.5467], ["Ga", "8f", 0, 0.1275, 0.1236], ["Ga", "8f", 0, 0.3555, 0.0838], ["Ga", "8f", 0, 0.4645, 0.6621]], "relaxed_in": "r²SCAN", "starting_structure": "a guess, made by putting other elements into another crystal's structure, and relaxing or resizing it with learned potentials"}, "values": {"plasma_frequency_eV": 2.47, "rms_fermi_velocity_1e5_m_per_s": 4.85, "resistivity_times_mean_free_path_1e-16_ohm_m2": 40.8, "lowest_plasma_frequency_eV": 1.75, "highest_plasma_frequency_eV": 3.26, "resistivity_times_mean_free_path_along_best_axis_1e-16_ohm_m2": 24.9, "resistivity_times_mean_free_path_along_worst_axis_1e-16_ohm_m2": 75.5}, "ground_state": {"method": "r²SCAN", "program": "dft", "energy_above_hull_meV_per_atom": 8, "magnetic_order": "none"}, "notes_on_the_results": {"notes": ["The plasma frequency is 3.26 eV along a, 2.15 along b and 1.75 along c, with a root mean square of 2.47. On their own k-mesh, these sums have 0.21 states per eV and atom at the Fermi level.", "The resistivity times λ is 24.9 × 10⁻¹⁶ Ω m² along a, 49.9 along b and 75.5 along c, with a harmonic mean of 40.8."]}, "run_times": {"this_property": ["r²SCAN single point with band energies, 9 runs (28 atoms, 80 k-points): from 44 s (bands at 48 k-points) to 4.2 min (bands at 1,146 k-points) on 16 vCPUs (Intel Xeon), summing to 22 min.", "BoltzTraP2, band interpolation and Boltzmann transport, 5 runs (28 atoms): from 4 s (12 bands, 48 irreducible k-points) to 10 s (13 bands, 1,146 irreducible k-points) on 4 vCPUs (Intel Xeon), summing to 28 s.", "Together these used 6.0 vCPU-hours."]}}